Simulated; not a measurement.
{"formula": "ZrV5P3", "space_group": "P2_1/m", "property": "magnetic ground state among collinear orders", "method": {"name": "r²SCAN", "program": "dft", "known_error": "On metals of V to Ni other than oxides and halides in our tests, it told rightly whether a magnet has a net moment or is an antiferromagnet in 82 of 96, made strong magnets' net moments 14% too large on average, and gave moments to 13 of 22 that have no magnetic order. Its competing phases and elements may have used any of our builds. Put on one zero, their energies agreed within 0.13 meV per atom in nine of ten, but about one magnetic run in fifty ended in another state."}, "notes": ["The moments are spins alone, and a site's is that within a sphere whose radius is about 0.4 of its atom's shortest bond.", "A label such as V1 counts that element's sites, in the structure's order.", "Plain r²SCAN's moments in the antiferromagnetic metals that we tested were about right where the measured ones are large, but 1 to 2 μB too high where those are about 2 μB or less. Plain r²SCAN also gives moments, small or large, to many metals that have no magnetic order."], "caution": "Some of these results are doubtful; see the notes after them.", "structure": {"cell": {"a": 7.471, "b": 3.337, "c": 9.998, "beta": 101.01}, "sites": [["Zr", "2e", 0.188, 0.25, 0.2763], ["V", "2e", 0.0803, 0.25, 0.5895], ["V", "2e", 0.376, 0.25, 0.0006], ["V", "2e", 0.4651, 0.25, 0.5865], ["V", "2e", 0.6952, 0.25, 0.2338], ["V", "2e", 0.8716, 0.25, 0.9902], ["P", "2e", 0.0906, 0.25, 0.8328], ["P", "2e", 0.5708, 0.25, 0.8249], ["P", "2e", 0.7506, 0.25, 0.4992]], "relaxed_in": "r²SCAN", "starting_structure": "a guess, made by putting other elements into another crystal's structure, and relaxing or resizing it with learned potentials"}, "values": {"magnetic_order": "antiferromagnetic", "kind_of_order_is_decided_in_this_method": true, "net_moment_μB_per_formula_unit": 0.0, "site_moments_μB": {"V1": [0.53, -0.53], "V2": [0.24, -0.24], "V3": [0.48, -0.48], "V4": [0.82, -0.82], "V5": [0.22, -0.22]}, "list_of_orders": [{"order": "the ground state's order (spins opposed in all of the V3–V3 pairs at 2.52 Å)", "energy_meV_per_magnetic_atom": -5.6}, {"order": "no moments", "energy_meV_per_magnetic_atom": 0}]}, "ground_state": {"method": "r²SCAN", "program": "dft", "energy_above_hull_meV_per_atom": 2}, "notes_on_the_results": {"notes": ["By their coarse meshes of k-points, the list's energies can be several meV off.", "Spins are opposed in all of the V3–V3 pairs at 2.53 Å and in all of the V1–V1 pairs at 2.57 Å. The spins form alternating (001) layers, 1.7 to 4.6 Å apart. DFT often gives a metal weak moments that the real one lacks, so this one's may not be real.", "This is the lowest state found from 66 collinear starts. The list's distances and energies, per magnetic atom, are from rougher runs with fewer k-points, on the structure relaxed from parallel spins. With the two compared states relaxed and with the full k-points, this state lies 6.0 meV per magnetic atom below the state without moments. The atoms that count as magnetic here are 3/5 of the V."]}}